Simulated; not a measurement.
{"series": "O replaced by 2 Cl (12 for each (1×1) cell), on bare (111) faces of the class: oxide", "what_changes": "the material, and with it the slab's cell and thickness", "about": "These values are gathered from the members' own records, and the series may have further members that aren't given here. A pair of members is compared in the methods that have both. The methods disagree on it if two put it in opposite orders, each by more than any stated margin, and it's otherwise too close to tell if one is within that margin. Signs are counted likewise. A percentage is null where the mean size is within the margin. Agreement between methods doesn't show that they're right.", "quantities": [{"quantity": "the mean energy of O(surface) + 2 HCl(g) → 2 Cl(surface) + H₂O(g), in eV", "methods_and_checks": ["r²SCAN+rVV10, on the lowest structures that a search on learned potentials and DFT's relaxations found. A mean or a change counts from the starting surface. RPBE, rev-vdW-DF2 and HSE06 are single points on the r²SCAN+rVV10 structures and lattice, and of those only rev-vdW-DF2 has dispersion. The cell keeps the untreated lattice, so a modified layer can be strained. Energies have no zero-point, thermal or spin–orbit terms, and none is a barrier. These values haven't been checked against measurements."], "members": [{"member": "bare bixbyite In₂O₃(111), at 6.8 per nm²", "note": "Back bonds broken in the cell, besides those of the atoms that were exchanged: 4. Added atoms that lie beneath a neighbour: 7. Atoms other than H, N, O, S and halogens that lie over 1.2 Å from the starting places that they best match: 3 In (up to 5.7 Å; 3 lifted by over 1.5 Å, and at most 5.5). New bonds among the surface's own atoms: 1 In–O.", "r²SCAN+rVV10": -1.67, "RPBE": -1.05, "rev-vdW-DF2": -1.49, "HSE06": -1.48}, {"member": "bare bixbyite Y₂O₃(111), at 6.2 per nm²", "note": "Back bonds broken in the cell, besides those of the atoms that were exchanged: 5. Added atoms that lie beneath a neighbour: 9. Atoms other than H, N, O, S and halogens that lie over 1.2 Å from the starting places that they best match: 2 Y (up to 4.0 Å; 2 lifted by over 1.5 Å, and at most 3.6). New bonds among the surface's own atoms: 8 Y–O.", "r²SCAN+rVV10": -2.26, "RPBE": -1.46, "rev-vdW-DF2": -1.99, "HSE06": -1.97}], "agreement": {"margin": 0.03, "all methods": {"on_each_member's_sign": {"agree": 2, "disagree": 0}, "on_each_pair's_order": {"agree": 1, "disagree": 0}}, "RPBE against r²SCAN+rVV10": {"on_each_member's_sign": {"agree": 2, "disagree": 0}, "on_each_pair's_order": {"agree": 1, "disagree": 0}, "mean_difference": 0.71, "mean_absolute_difference_as_percent_of_the_mean_size": 36.1, "mean_absolute_difference_in_changes_between_members_as_percent_of_their_mean_size": 30.5}, "rev-vdW-DF2 against r²SCAN+rVV10": {"on_each_member's_sign": {"agree": 2, "disagree": 0}, "on_each_pair's_order": {"agree": 1, "disagree": 0}, "mean_difference": 0.225, "mean_absolute_difference_as_percent_of_the_mean_size": 11.5, "mean_absolute_difference_in_changes_between_members_as_percent_of_their_mean_size": 15.3}, "HSE06 against r²SCAN+rVV10": {"on_each_member's_sign": {"agree": 2, "disagree": 0}, "on_each_pair's_order": {"agree": 1, "disagree": 0}, "mean_difference": 0.24, "mean_absolute_difference_as_percent_of_the_mean_size": 12.2, "mean_absolute_difference_in_changes_between_members_as_percent_of_their_mean_size": 16.9}}}, {"quantity": "the rise of the vacuum level over the slab's inside, in eV", "methods_and_checks": ["r²SCAN+rVV10, on the lowest structures that a search on learned potentials and DFT's relaxations found. A mean or a change counts from the starting surface. RPBE, rev-vdW-DF2 and HSE06 are single points on the r²SCAN+rVV10 structures and lattice, and of those only rev-vdW-DF2 has dispersion. The cell keeps the untreated lattice, so a modified layer can be strained. Energies have no zero-point, thermal or spin–orbit terms, and none is a barrier. These values haven't been checked against measurements. A rebuilt layer's shift of levels depends on the structure that its search ended in, which all the methods share. In 76 such layers a second search moved it by a mean 22% (0.24 eV) in r²SCAN+rVV10, and by up to 2 eV, with a change of sign. It moved 78 plain overlayers' shifts by a mean 4%, and seven of those by 0.05 to 0.5 eV."], "members": [{"member": "bare bixbyite In₂O₃(111), at 6.8 per nm²", "r²SCAN+rVV10": 1.4, "RPBE": 1.41, "rev-vdW-DF2": 1.25, "HSE06": 1.5}, {"member": "bare bixbyite Y₂O₃(111), at 6.2 per nm²", "r²SCAN+rVV10": 2.4, "RPBE": 2.39, "rev-vdW-DF2": 2.23, "HSE06": 2.46}], "agreement": {"margin": 0.03, "all methods": {"on_each_member's_sign": {"agree": 2, "disagree": 0}, "on_each_pair's_order": {"agree": 1, "disagree": 0}}, "RPBE against r²SCAN+rVV10": {"on_each_member's_sign": {"agree": 2, "disagree": 0}, "on_each_pair's_order": {"agree": 1, "disagree": 0}, "mean_difference": 0.0, "mean_absolute_difference_as_percent_of_the_mean_size": 0.5, "mean_absolute_difference_in_changes_between_members_as_percent_of_their_mean_size": 2.0}, "rev-vdW-DF2 against r²SCAN+rVV10": {"on_each_member's_sign": {"agree": 2, "disagree": 0}, "on_each_pair's_order": {"agree": 1, "disagree": 0}, "mean_difference": -0.16, "mean_absolute_difference_as_percent_of_the_mean_size": 8.4, "mean_absolute_difference_in_changes_between_members_as_percent_of_their_mean_size": 2.0}, "HSE06 against r²SCAN+rVV10": {"on_each_member's_sign": {"agree": 2, "disagree": 0}, "on_each_pair's_order": {"agree": 1, "disagree": 0}, "mean_difference": 0.08, "mean_absolute_difference_as_percent_of_the_mean_size": 4.2, "mean_absolute_difference_in_changes_between_members_as_percent_of_their_mean_size": 4.0}}}]}